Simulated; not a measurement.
{"material": "P4₂/mnm SnO₂(100) on Fd-3m Ge(110)", "family": "junctions of semiconductors and insulators", "design": {"substrate": "Ge", "film": "SnO2", "fit": 1}, "method": "One abrupt interface between two stoichiometric slabs in vacuum, at 0 K, with the film strained to the substrate. Each crystal was relaxed beforehand in r²SCAN+rVV10 in VASP. The learned potential PET-MAD ranked its faces and endings, and with D3 chose the arrangement, and but for a ferromagnet set the film's thinning and inner displacements and each slab's far face, which DFT holds as they are. r²SCAN+rVV10 in our DFT code (PAW, 480 eV, dipole correction) relaxed up to 6 Å on each side of the interface, and the same atoms of each slab alone, for up to three pairs of endings. The values are those of the pair with the highest work of separation less what its two cuts cost in the potential. Band edges are those of the unstrained bulk crystals in HSE06, plus any spin–orbit shift from r²SCAN in VASP, lined up by the atoms' potentials in each slab's middle, and followed to the interface along any field there.", "check_against_measurements": {"summary": "The valence offsets were compared with published measurements on 103 pairs, whatever face was measured, and the conduction offsets on 40, many of them derived from measured gaps. They were 0.91 and 0.93 eV off (root mean square). Half of the valence offsets were within 0.38 eV, but 19 missed by over 1 eV, and the worst by 3.9 eV. Sorted afterwards, those with a face that is said to be made neutral by a partly filled plane, or with a warning of a field, did no better than predicting no change, and those with a gap of over 6 eV were about 1.2 eV off. The work and the dipole are unchecked. About a fifth of the library was added after this comparison: most of its magnets, ordered alloys and semimetals, every crystal of over 24 atoms, and those with Pr, Nd or a noble gas.", "properties": {"valence offset": {"bar": "missed, with a mean error in a change of 0.92 eV, against a bar of 0.35 and 1.76 for predicting no change", "least_change_taken_as_resolved": "0.95 eV"}, "conduction offset": {"bar": "missed, with a mean error in a change of 0.70 eV, against a bar of 0.35 and 1.42 for predicting no change", "least_change_taken_as_resolved": "0.95 eV"}}}, "warnings": ["Nothing tests whether the two crystals would react, or whether this interface could be grown. Other faces, endings or oxygen contents can give very different values."], "caution": "Some of these results are doubtful; see the notes after them.", "substrate": {"formula": "Ge", "space_group": "Fd-3m", "lattice_lengths_A": [5.658, 5.658, 5.658], "face": "(110)", "cells_in_the_ending": 1, "outer_planes_before_relaxing": "Ge₂, Ge₂ at 2.0 Å", "hse06_gap_eV": 0.67, "spin_orbit_coupling_included": true, "bare_ionisation_energy_eV": 4.75, "bare_electron_affinity_eV": 4.08}, "film": {"formula": "SnO2", "space_group": "P4_2/mnm", "lattice_lengths_A": [4.752, 4.752, 3.205], "face": "(100)", "cells_in_the_ending": 1, "outer_planes_before_relaxing": "O, Sn at 0.9 Å, O at 1.8 Å, O at 2.4 Å", "hse06_gap_eV": 2.85, "spin_orbit_coupling_included": true, "bare_ionisation_energy_eV": 9.14, "bare_electron_affinity_eV": 6.28}, "fit": "3 cells of SnO₂(100) on 2 of Ge(110), with [01-1] along [001], in 45.3 Å² and 120 atoms; the film is strained by +1.9% and −2.8% in the plane and +0.9% along its normal", "values": {"valence_offset_eV": -3.31, "conduction_offset_eV": -1.13, "work_of_separation_J_per_m2": 1.56, "shortest_distance_across_A": 1.82, "interface_dipole_eV": 1.07, "alignment": "a broken gap (type III), with the lower conduction edge in SnO₂ and the higher valence edge in Ge"}, "standard_errors": {"valence_offset_eV": 0.2, "conduction_offset_eV": 0.2}, "definitions": {"valence_offset_eV": "The film's valence edge less the substrate's.", "conduction_offset_eV": "The film's conduction edge less the substrate's.", "work_of_separation_J_per_m2": "The energy to part the interface into two relaxed slabs, with the film still strained.", "shortest_distance_across_A": "The shortest distance between an atom of the substrate and one of the film.", "interface_dipole_eV": "How far joining raises the film's levels against the substrate's, from where a common vacuum level puts them.", "standard_errors": "Rough allowances for tied endings, a field in a slab or charge in r²SCAN's bands. They aren't statistical, and leave out the method's own error."}, "search": ["the learned potential PET-MAD, with D3's dispersion, relaxed 32 placings, and has a work of separation of 1.56 J/m² for this one", "Ge ends, before relaxing and in one cell of its face, in Ge₂, Ge₂ at 2.0 Å", "SnO₂ ends, before relaxing and in one cell of its face, in O, Sn at 0.9 Å, O at 1.8 Å, O at 2.4 Å"], "other_endings": [], "bonding": "shortest distance across 1.82 Å (O–Ge, the film's atom first); contacts within 1.17 times their covalent radii and 0.7 Å of both atoms' shortest: O–Ge 4.4 per nm² at 1.82–1.84 Å, Sn–Ge 4.4 per nm² at 2.64–2.78 Å", "structure": {"cell_A": [[0.0, 5.658, 0.0], [-8.002, 0.0, 0.0], [0.0, 0.0, 56.0]], "symbols": "Ge Ge Ge Ge Ge Ge Ge Ge Ge Ge Ge Ge Ge Ge Ge Ge Ge Ge Ge Ge Ge Ge H H Ge Ge Ge Ge Ge Ge Ge Ge Ge Ge Ge Ge Ge Ge Ge Ge Ge Ge Ge Ge Ge Ge H H O Sn O O Sn O O Sn O O Sn O O Sn O O Sn O O Sn O O Sn O O Sn O O Sn O O Sn O O Sn O O Sn O O Sn O O Sn O O Sn O O Sn O O Sn O O Sn O O Sn O O Sn O O Sn O O Sn O O Sn O", "substrate_atoms": 48, "positions_from_the_learned_potential_A": [[-2.0, 4.23, 8.47], [-4.0, 2.85, 8.47], [-4.0, 1.42, 10.44], [-2.0, 0.0, 10.44], [-2.0, 4.25, 12.44], [-4.0, 2.83, 12.44], [-4.0, 1.41, 14.44], [-2.0, 5.66, 14.44], [-2.0, 4.24, 16.44], [-4.0, 2.83, 16.44], [-4.0, 1.41, 18.44], [-2.0, 0.0, 18.44], [-2.0, 4.24, 20.44], [-4.0, 2.83, 20.44], [-4.0, 1.41, 22.44], [-2.0, 5.66, 22.44], [-1.97, 4.21, 24.43], [-4.03, 2.85, 24.43], [-4.01, 1.29, 26.29], [-1.97, 0.04, 26.36], [-2.11, 4.57, 28.48], [-3.72, 2.77, 28.14], [-2.0, 5.14, 7.22], [-3.99, 1.94, 7.22], [-6.0, 4.23, 8.47], [-8.0, 2.85, 8.47], [-8.0, 1.42, 10.44], [-6.0, 0.0, 10.44], [-6.0, 4.25, 12.44], [-8.0, 2.83, 12.44], [0.0, 1.41, 14.44], [-6.0, 5.66, 14.44], [-6.0, 4.24, 16.44], [0.0, 2.83, 16.44], [0.0, 1.41, 18.44], [-6.0, 0.0, 18.44], [-6.0, 4.24, 20.44], [0.0, 2.83, 20.44], [0.0, 1.41, 22.44], [-6.0, 5.66, 22.44], [-6.03, 4.29, 24.48], [-7.98, 2.8, 24.47], [-0.02, 1.49, 26.55], [-6.05, 5.64, 26.54], [-5.9, 3.91, 28.33], [-0.21, 3.07, 28.48], [-6.0, 5.14, 7.22], [-7.99, 1.94, 7.22], [-5.11, 1.53, 48.78], [-6.1, 2.97, 47.77], [-4.13, 2.92, 46.91], [-6.84, 1.92, 46.21], [-6.06, 0.2, 45.34], [-5.26, 4.16, 44.44], [-5.26, 1.33, 43.85], [-6.07, 3.02, 42.95], [-4.21, 2.81, 42.02], [-6.88, 1.87, 41.47], [-6.07, 0.19, 40.55], [-5.25, 4.17, 39.63], [-5.25, 1.34, 39.08], [-6.07, 3.02, 38.16], [-4.21, 2.81, 37.23], [-6.88, 1.87, 36.68], [-6.07, 0.19, 35.76], [-5.25, 4.16, 34.87], [-5.25, 1.31, 34.23], [-6.05, 3.02, 33.42], [-4.2, 2.9, 32.45], [-6.8, 2.0, 31.82], [-6.1, 0.21, 31.16], [-5.24, 4.53, 29.92], [-7.78, 3.42, 48.78], [-0.76, 4.85, 47.77], [-6.8, 4.8, 46.91], [-1.51, 3.81, 46.21], [-0.73, 2.08, 45.34], [-7.93, 0.39, 44.44], [-7.93, 3.22, 43.85], [-0.73, 4.9, 42.95], [-6.88, 4.7, 42.02], [-1.55, 3.76, 41.47], [-0.73, 2.08, 40.55], [-7.92, 0.39, 39.63], [-7.92, 3.22, 39.08], [-0.73, 4.9, 38.16], [-6.88, 4.7, 37.23], [-1.55, 3.76, 36.68], [-0.73, 2.08, 35.76], [-7.93, 0.39, 34.81], [-7.94, 3.19, 34.26], [-0.77, 4.85, 33.36], [-6.88, 4.7, 32.55], [-1.54, 3.65, 31.83], [-0.64, 1.95, 30.83], [-7.71, 0.29, 30.02], [-2.45, 5.3, 48.78], [-3.43, 1.08, 47.77], [-1.47, 1.03, 46.91], [-4.18, 0.03, 46.21], [-3.4, 3.97, 45.34], [-2.59, 2.27, 44.44], [-2.59, 5.1, 43.85], [-3.4, 1.13, 42.95], [-1.55, 0.93, 42.02], [-4.22, 5.64, 41.47], [-3.4, 3.96, 40.55], [-2.59, 2.28, 39.63], [-2.58, 5.11, 39.08], [-3.4, 1.13, 38.16], [-1.55, 0.93, 37.23], [-4.22, 5.64, 36.68], [-3.4, 3.96, 35.76], [-2.57, 2.31, 34.8], [-2.61, 5.12, 34.23], [-3.36, 1.19, 33.33], [-1.54, 0.87, 32.31], [-4.19, 0.04, 31.86], [-3.37, 4.01, 30.93], [-3.43, 2.22, 29.85]], "relaxed_positions_A": [[-2.0, 4.23, 8.47], [-4.0, 2.85, 8.47], [-4.0, 1.42, 10.44], [-2.0, 0.0, 10.44], [-2.0, 4.25, 12.44], [-4.0, 2.83, 12.44], [-4.0, 1.41, 14.44], [-2.0, 5.66, 14.44], [-2.0, 4.24, 16.44], [-4.0, 2.83, 16.44], [-4.0, 1.41, 18.44], [-2.0, 0.0, 18.44], [-2.0, 4.24, 20.44], [-4.0, 2.83, 20.44], [-4.0, 1.41, 22.44], [-2.0, 5.66, 22.44], [-1.97, 4.19, 24.42], [-4.04, 2.86, 24.43], [-4.01, 1.26, 26.28], [-1.96, 0.03, 26.34], [-2.16, 4.51, 28.43], [-3.78, 2.72, 28.15], [-2.0, 5.14, 7.22], [-3.99, 1.94, 7.22], [-6.0, 4.23, 8.47], [-8.0, 2.85, 8.47], [-8.0, 1.42, 10.44], [-6.0, 0.0, 10.44], [-6.0, 4.25, 12.44], [-8.0, 2.83, 12.44], [0.0, 1.41, 14.44], [-6.0, 5.66, 14.44], [-6.0, 4.24, 16.44], [0.0, 2.83, 16.44], [0.0, 1.41, 18.44], [-6.0, 0.0, 18.44], [-6.0, 4.24, 20.44], [0.0, 2.83, 20.44], [0.0, 1.41, 22.44], [-6.0, 5.66, 22.44], [-6.05, 4.28, 24.46], [-7.98, 2.8, 24.45], [-0.03, 1.49, 26.54], [-6.07, 5.64, 26.52], [-5.9, 3.93, 28.31], [-0.21, 3.07, 28.45], [-6.0, 5.14, 7.22], [-7.99, 1.94, 7.22], [-5.09, 1.55, 48.75], [-6.08, 2.99, 47.74], [-4.11, 2.94, 46.88], [-6.82, 1.94, 46.18], [-6.04, 0.21, 45.31], [-5.24, 4.18, 44.41], [-5.24, 1.35, 43.82], [-6.05, 3.04, 42.92], [-4.19, 2.83, 42.0], [-6.86, 1.89, 41.45], [-6.05, 0.21, 40.53], [-5.23, 4.18, 39.61], [-5.23, 1.36, 39.05], [-6.05, 3.04, 38.13], [-4.19, 2.83, 37.21], [-6.86, 1.89, 36.66], [-6.05, 0.21, 35.73], [-5.24, 4.17, 34.87], [-5.23, 1.34, 34.23], [-6.03, 3.05, 33.39], [-4.17, 2.92, 32.46], [-6.78, 2.02, 31.81], [-6.07, 0.24, 31.13], [-5.25, 4.55, 29.91], [-7.76, 3.44, 48.75], [-0.74, 4.87, 47.74], [-6.78, 4.82, 46.88], [-1.49, 3.82, 46.18], [-0.71, 2.1, 45.31], [-7.91, 0.4, 44.41], [-7.9, 3.24, 43.82], [-0.71, 4.92, 42.92], [-6.86, 4.72, 42.0], [-1.53, 3.77, 41.45], [-0.71, 2.09, 40.53], [-7.9, 0.41, 39.61], [-7.9, 3.24, 39.05], [-0.71, 4.92, 38.13], [-6.86, 4.72, 37.21], [-1.53, 3.77, 36.66], [-0.71, 2.09, 35.73], [-7.92, 0.4, 34.81], [-7.91, 3.21, 34.26], [-0.75, 4.87, 33.33], [-6.85, 4.74, 32.55], [-1.53, 3.66, 31.84], [-0.63, 1.95, 30.81], [-7.7, 0.29, 30.03], [-2.42, 5.32, 48.75], [-3.41, 1.1, 47.74], [-1.44, 1.05, 46.88], [-4.16, 0.05, 46.18], [-3.37, 3.99, 45.31], [-2.57, 2.29, 44.41], [-2.57, 5.12, 43.82], [-3.38, 1.15, 42.92], [-1.53, 0.94, 42.0], [-4.19, 5.66, 41.45], [-3.38, 3.98, 40.53], [-2.56, 2.3, 39.61], [-2.56, 5.13, 39.05], [-3.38, 1.15, 38.13], [-1.53, 0.94, 37.21], [-4.19, 5.66, 36.66], [-3.38, 3.98, 35.73], [-2.56, 2.31, 34.81], [-2.58, 5.15, 34.24], [-3.34, 1.21, 33.31], [-1.52, 0.89, 32.32], [-4.19, 0.04, 31.88], [-3.35, 4.01, 30.89], [-3.52, 2.18, 29.87]], "largest_force_eV_per_A": 0.025}, "notes_on_the_results": {"known_limit": "The crystals have begun to react or mix, which the values include, where atoms have lost at least half of their shortest bonds to their own crystal and are bonded to the other: 1 O of SnO₂ (from Sn to Ge). Our DFT code often warns that a k-mesh, which is shifted off Γ, lacks the crystal's symmetry. For 107 bulk crystals with that warning, the HSE06 gaps were within 0.1 eV of VASP's. Its effect on the slabs is untested. A slab of diamond, Si, Ge or a Si–Ge alloy has its far face, away from the interface, capped with hydrogen, which the counts of atoms include.", "warnings": ["Alone, the slab of Ge has states deep in its gap, as a face that isn't fully reconstructed does. Its bare levels, the dipole and the work may therefore be far from a real surface's.", "The slab of SnO₂ carries a field, by which its levels are put 0.12 eV lower at the interface than in its middle. The values are less sure for that.", "In r²SCAN's narrower gaps the two crystals' bands overlap, so charge that passes between them may make the offsets too small."]}, "run_times": ["structure search with the learned potential PET-MAD and D3 (120 atoms): 234 s on 16 vCPUs (AMD EPYC).", "r²SCAN+rVV10 potentials and edges of a bulk crystal in our DFT code, 2 runs (2 to 6 atoms): 3 to 6 s each on 16 vCPUs (AMD EPYC, Intel Xeon).", "HSE06 band edges of a bulk crystal in our DFT code, 2 runs (2 to 6 atoms): 4 to 5 s each on 16 vCPUs (AMD EPYC).", "r²SCAN+rVV10 relaxation of a slab in our DFT code, 3 runs (48 to 120 atoms): 42 to 360 s each on 16 vCPUs (AMD EPYC, Intel Xeon).", "r²SCAN+rVV10 single point of a slab in our DFT code, 3 runs (48 to 120 atoms): 32 to 179 s each on 16 vCPUs (AMD EPYC)."]}